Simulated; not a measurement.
{"series": "Adsorption of water and the alcohols, ROH, on bare monoclinic ZrO₂(001)", "what_changes": "the group R", "about": "These values are gathered from the members' own records, and the series may have further members that aren't given here. A pair of members is compared in the methods that have both. The methods disagree on it if two put it in opposite orders, each by more than any stated margin, and it's otherwise too close to tell if one is within that margin. Signs are counted likewise. A percentage is null where the mean size is within the margin. Agreement between methods doesn't show that they're right.", "quantities": [{"quantity": "adsorption energy, in eV", "methods_and_checks": ["Plane-wave PAW DFT, with one adsorbate in a periodic slab's cell. A learned potential proposed the poses, r²SCAN+rVV10 relaxed the best, and the other functionals took its lowest structure, which they relaxed again on metals and left as it was elsewhere, so another form may be lower in them. Each value is for the lowest structure found in which the adsorbate stays whole, counted from the clean slab and the free adsorbate, and is negative for binding. A member that reacted in every start, or in effect in its lowest structure, is missing. Reactions weren't searched for and no barrier was calculated, so a member with no remark on a lower product may be only metastable too. Members can also differ in their cell, as each one's coverage shows, and unlike surfaces in their slab's thickness and in how fully they're ended."], "members": [{"member": "H2O", "note": "0.9 per nm²; O bonded to the surface's Zr at 2.35 Å, hydrogen-bonded; counted from a metastable form of the clean slab; the search also met a lower product of a reaction, at -2.47 eV in r²SCAN+rVV10", "r²SCAN+rVV10": -1.54, "rev-vdW-DF2": -1.34, "RPBE-D3": -1.06, "HSE06-D3": -1.43, "ωB97M-V": -1.53}, {"member": "MeOH", "note": "0.9 per nm²; O bonded to the surface's Zr at 2.35 Å, hydrogen-bonded; counted from a metastable form of the clean slab; the search also met a lower product of a reaction, at -2.44 eV in r²SCAN+rVV10", "r²SCAN+rVV10": -1.7, "rev-vdW-DF2": -1.51, "RPBE-D3": -1.21, "HSE06-D3": -1.61, "ωB97M-V": -1.71}, {"member": "EtOH", "note": "0.9 per nm²; O bonded to the surface's Zr at 2.35 Å, hydrogen-bonded; counted from a metastable form of the clean slab; the search also met a lower product of a reaction, at -2.70 eV in r²SCAN+rVV10", "r²SCAN+rVV10": -1.78, "rev-vdW-DF2": -1.57, "RPBE-D3": -1.29, "HSE06-D3": -1.71, "ωB97M-V": -1.8}], "agreement": {"margin": 0.05, "all methods": {"on_each_member's_sign": {"agree": 3, "disagree": 0}, "on_each_pair's_order": {"agree": 3, "disagree": 0}}, "rev-vdW-DF2 against r²SCAN+rVV10": {"on_each_member's_sign": {"agree": 3, "disagree": 0}, "on_each_pair's_order": {"agree": 3, "disagree": 0}, "mean_difference": 0.2, "mean_absolute_difference_as_percent_of_the_mean_size": 12.0, "mean_absolute_difference_in_changes_between_members_as_percent_of_their_mean_size": 8.3}, "RPBE-D3 against r²SCAN+rVV10": {"on_each_member's_sign": {"agree": 3, "disagree": 0}, "on_each_pair's_order": {"agree": 3, "disagree": 0}, "mean_difference": 0.487, "mean_absolute_difference_as_percent_of_the_mean_size": 29.1, "mean_absolute_difference_in_changes_between_members_as_percent_of_their_mean_size": 4.2}, "HSE06-D3 against r²SCAN+rVV10": {"on_each_member's_sign": {"agree": 3, "disagree": 0}, "on_each_pair's_order": {"agree": 3, "disagree": 0}, "mean_difference": 0.09, "mean_absolute_difference_as_percent_of_the_mean_size": 5.4, "mean_absolute_difference_in_changes_between_members_as_percent_of_their_mean_size": 16.7}, "ωB97M-V against r²SCAN+rVV10": {"on_each_member's_sign": {"agree": 3, "disagree": 0}, "on_each_pair's_order": {"agree": 3, "disagree": 0}, "mean_difference": -0.00667, "mean_absolute_difference_as_percent_of_the_mean_size": 0.8, "mean_absolute_difference_in_changes_between_members_as_percent_of_their_mean_size": 12.5}}}]}